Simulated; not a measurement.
{"series": "Local modes of Mn_Ga–P_N in wurtzite GaN, by charge", "what_changes": "the charge", "about": "These values are gathered from the members' own records, and the series may have further members that aren't given here. A pair of members is compared in the methods that have both. The methods disagree on it if two put it in opposite orders, each by more than any stated margin, and it's otherwise too close to tell if one is within that margin. Signs are counted likewise. A percentage is null where the mean size is within the margin. Agreement between methods doesn't show that they're right.", "quantities": [{"quantity": "the harmonic wavenumber of the highest local vibrational mode of the defect's light atoms and their neighbours, in cm⁻¹", "methods_and_checks": ["Plane-wave PAW DFT in VASP, by finite displacements, in cells of 64 to 224 sites. Each method relaxes the defect itself, on one fixed lattice. A mode counts as local only outside the host's phonon bands, so a defect with none may still vibrate faster than one whose mode lies in a gap between them. Another method's value is for the mode that is highest in r²SCAN, though it may not be that method's own highest. It's r²SCAN's value times their ratio, which may be from a smaller cell or fewer k-points. A small v is a vacancy. For modes of heavier atoms, r²SCAN passed a check against 45 measured lines in semiconductors, with none in an oxide. It found no mode for one. Its harmonic values of the rest were 2.0% off on average and 9% at worst, and its changes between defects in one host were 8% off, with the right sign in 269 of the 270 that were over 3%. HSE06 was about 2% off, and PBEsol and RPBE 3 to 4% too low."], "members": [{"member": "0", "note": "In r²SCAN it lies in the gap between the host's phonon bands, from 342 to 538 cm⁻¹. The light atom with the largest share is P (71%), which is nearest to Mn at 2.21 Å and Ga at 2.23 Å.", "r²SCAN": 462.0, "HSE06": 454.0, "PBEsol": 452.0, "RPBE": 463.0}, {"member": "+1", "note": "In r²SCAN it lies in the gap between the host's phonon bands, from 342 to 538 cm⁻¹. The light atom with the largest share is P (71%), which is nearest to Mn at 2.18 Å and Ga at 2.24 Å.", "r²SCAN": 458.0, "HSE06": 444.0, "PBEsol": 449.0, "RPBE": 458.0}, {"member": "+2", "note": "In r²SCAN it lies in the gap between the host's phonon bands, from 342 to 538 cm⁻¹. The light atom with the largest share is P (66%), which is nearest to Mn at 2.14 Å and Ga at 2.26 Å.", "r²SCAN": 461.0, "HSE06": 443.0, "PBEsol": 456.0, "RPBE": 462.0}], "agreement": {"margin": 10.0, "all methods": {"on_each_member's_sign": {"agree": 3, "disagree": 0}, "on_each_pair's_order": {"agree": 0, "disagree": 0, "too_close_to_tell": 3}}, "HSE06 against r²SCAN": {"on_each_member's_sign": {"agree": 3, "disagree": 0}, "on_each_pair's_order": {"agree": 0, "disagree": 0, "too_close_to_tell": 3}, "mean_difference": -13.3, "mean_absolute_difference_as_percent_of_the_mean_size": 2.9, "mean_absolute_difference_in_changes_between_members_as_percent_of_their_mean_size": null}, "PBEsol against r²SCAN": {"on_each_member's_sign": {"agree": 3, "disagree": 0}, "on_each_pair's_order": {"agree": 0, "disagree": 0, "too_close_to_tell": 3}, "mean_difference": -8.0, "mean_absolute_difference_as_percent_of_the_mean_size": 1.7, "mean_absolute_difference_in_changes_between_members_as_percent_of_their_mean_size": null}, "RPBE against r²SCAN": {"on_each_member's_sign": {"agree": 3, "disagree": 0}, "on_each_pair's_order": {"agree": 0, "disagree": 0, "too_close_to_tell": 3}, "mean_difference": 0.667, "mean_absolute_difference_as_percent_of_the_mean_size": 0.1, "mean_absolute_difference_in_changes_between_members_as_percent_of_their_mean_size": null}}}]}